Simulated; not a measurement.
{"series": "Adsorption of the compounds MMe3 on amorphous HfO₂ with 6.7 F per nm²", "what_changes": "the central atom M", "about": "These values are gathered from the members' own records, and the series may have further members that aren't given here. A pair of members is compared in the methods that have both. The methods disagree on it if two put it in opposite orders, each by more than any stated margin, and it's otherwise too close to tell if one is within that margin. Signs are counted likewise. A percentage is null where the mean size is within the margin. Agreement between methods doesn't show that they're right.", "quantities": [{"quantity": "adsorption energy, in eV", "methods_and_checks": ["Plane-wave PAW DFT, with one adsorbate in a periodic slab's cell. A learned potential proposed the poses, r²SCAN+rVV10 relaxed the best, and the other functionals took its lowest structure, which they relaxed again on metals and left as it was elsewhere, so another form may be lower in them. Each value is for the lowest structure found in which the adsorbate stays whole, counted from the clean slab and the free adsorbate, and is negative for binding. A member that reacted in every start, or in effect in its lowest structure, is missing. Reactions weren't searched for and no barrier was calculated, so a member with no remark on a lower product may be only metastable too. Members can also differ in their cell, as each one's coverage shows, and unlike surfaces in their slab's thickness and in how fully they're ended."], "members": [{"member": "AlMe3", "note": "0.8 per nm²; Al bonded to the surface's O at 1.89 Å, reaching below the outermost atoms; counted from a metastable form of the clean slab; counted from the monomer, though its vapour can be largely dimers; its class is unchecked against measurements", "r²SCAN+rVV10": -1.74, "rev-vdW-DF2": -1.38, "RPBE-D3": -1.36, "HSE06-D3": -1.84, "ωB97M-V": -1.76}, {"member": "GaMe3", "note": "0.8 per nm²; C bonded to the surface's Hf at 2.73 Å, reaching below the outermost atoms; counted from a metastable form of the clean slab; its class is unchecked against measurements", "r²SCAN+rVV10": -1.27, "rev-vdW-DF2": -0.93, "RPBE-D3": -0.9, "HSE06-D3": -1.34, "ωB97M-V": -1.27}, {"member": "InMe3", "note": "0.8 per nm²; C bonded to the surface's Hf at 2.72 Å, reaching below the outermost atoms; counted from a metastable form of the clean slab; its class is unchecked against measurements", "r²SCAN+rVV10": -1.3, "rev-vdW-DF2": -0.95, "RPBE-D3": -0.92, "HSE06-D3": -1.38, "ωB97M-V": -1.31}], "agreement": {"margin": 0.05, "all methods": {"on_each_member's_sign": {"agree": 3, "disagree": 0}, "on_each_pair's_order": {"agree": 2, "disagree": 0, "too_close_to_tell": 1}}, "rev-vdW-DF2 against r²SCAN+rVV10": {"on_each_member's_sign": {"agree": 3, "disagree": 0}, "on_each_pair's_order": {"agree": 2, "disagree": 0, "too_close_to_tell": 1}, "mean_difference": 0.35, "mean_absolute_difference_as_percent_of_the_mean_size": 24.4, "mean_absolute_difference_in_changes_between_members_as_percent_of_their_mean_size": 4.3}, "RPBE-D3 against r²SCAN+rVV10": {"on_each_member's_sign": {"agree": 3, "disagree": 0}, "on_each_pair's_order": {"agree": 2, "disagree": 0, "too_close_to_tell": 1}, "mean_difference": 0.377, "mean_absolute_difference_as_percent_of_the_mean_size": 26.2, "mean_absolute_difference_in_changes_between_members_as_percent_of_their_mean_size": 2.1}, "HSE06-D3 against r²SCAN+rVV10": {"on_each_member's_sign": {"agree": 3, "disagree": 0}, "on_each_pair's_order": {"agree": 2, "disagree": 0, "too_close_to_tell": 1}, "mean_difference": -0.0833, "mean_absolute_difference_as_percent_of_the_mean_size": 5.8, "mean_absolute_difference_in_changes_between_members_as_percent_of_their_mean_size": 6.4}, "ωB97M-V against r²SCAN+rVV10": {"on_each_member's_sign": {"agree": 3, "disagree": 0}, "on_each_pair's_order": {"agree": 2, "disagree": 0, "too_close_to_tell": 1}, "mean_difference": -0.01, "mean_absolute_difference_as_percent_of_the_mean_size": 0.7, "mean_absolute_difference_in_changes_between_members_as_percent_of_their_mean_size": 4.3}}}]}